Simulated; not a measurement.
{"film": "amorphous In–Sn oxide (In:Sn = 5:1)", "defect": "an oxygen vacancy", "series": "Oxygen vacancies in amorphous In–Sn oxide (In:Sn = 5:1), from site to site", "method": "Plane-wave PAW DFT in our DFT code, at the one k-point (¼, ¼, ¼) and at the film's own fixed lattice. r²SCAN found the structures, with the middle of a smooth cutoff at 330 eV in the searches and then at 540 eV. HSE06, DD-PBE0 and HISS are single points at those structures, at 510 eV. DD-PBE0 has 1/ε∞ = 0.242 of exact exchange, by the film's calculated ε∞, and HISS is a double range-separated hybrid. An even number of electrons was relaxed without spin, and then tested for a lower magnetic state in r²SCAN, but in the hybrids only at saddles with a narrow gap. \"HSE06, relaxed\" is no single point, but has each structure converged again in HSE06. At each charge DFT relaxed starting structures about the site, and for a full shell that stayed there a learned potential proposed more. The lowest form at the site was taken, which needn't be the lowest in the cell. Where hops were searched, it then settled, step by step, into any lower minimum that it reaches with its electrons kept, either over less than 0.2 eV or, if that minimum is no hop away, by a way no higher than its lowest hop. Values are for the settled form unless they say otherwise. A vacancy lies at that O site of the perfect film which is left over when all O are matched to those by the least movement, so it can move while trapped electrons stay on some of the same metals. An ionised one often settles at another site, and its main level then includes that move. Annealing, which wasn't done, would let an ionised one find lower sites and the glass close up further about it, and so raise its levels. Where no other start held two electrons, some moved metals or an O by 1 to 3 Å to make room for them, and how fast such a form arises is unknown. A hop moves an O or H by over 1.5 Å to another site, or changes what an H is bonded to. It keeps any trapped electrons at every minimum and saddle on its way, and in r²SCAN has a barrier back of at least 0.15 eV. Its barrier is r²SCAN's highest saddle over the start, with no zero-point energy or correction for images. Where it has several, those within 0.1 eV of that one were tested too, and some lower ones, as where its prefactor is large. Its rate adds the waiting time over any of them that lengthens the wait by a quarter or more in some method. An untested one may still be the slowest. A rate is along that one way, and counts no time in any minimum but the start. A hop's end may fall further. A single hop may be undone, so these aren't the activation energies of diffusion. Climbing-image nudged elastic bands (NEBs) ran towards the likeliest neighbouring minima. A saddle was sought at each hump, and any that converged was relaxed down both sides, until saddles, or NEBs with no hump, joined the two ends, or a few rounds had run. The lowest hops found are given, with each sort of end in turn. Rates are from harmonic transition-state theory with quantum modes and no thermal expansion, times Skodje and Truhlar's tunnelling factor for a parabolic barrier. A prefactor is one saddle's rate divided by exp(−barrier/kT), so it includes the zero-point energy, which the barrier leaves out. Every method's rate has r²SCAN's prefactor, in which any other mode within 15 cm⁻¹ of zero counts as 15. The modes are the whole cell's, at the lower cutoff. Structures and charges are r²SCAN's. A metal counts as bonded to O and to H within 2.65 and 2.45 Å for In and 2.6 and 2.35 Å for Sn. A bond to O is broken or made if it passes that by 0.15 Å on both sides. Coordinates are in Å from the O, the vacant site, the H or the middle of two H.", "film's_making": "The film is modelled by 6 cubic and periodic cells of 155 atoms, with no surface and no hydrogen of their own. They're fully oxidised (In at +3, Sn at +4), so no cation dopes them, and they have no carriers. A learned potential cooled each from a melt, at 30 K/ps from 1,900 to 700 K, at no pressure. Its cations began mixed at random, and cells so small can't show whether they would separate. 3 more of this film's cells were dropped for beginning to crystallise. r²SCAN relaxed the cells to zero pressure, though a cube keeps a shear stress, mostly of 1 to 2 GPa, and aged them: it put a vacancy (neutral, and +2) or a proton at each O, or a hydride beside each metal atom, relaxed, undid that and relaxed again, and kept forms that were over 0.04 eV lower with no O–O or metal–metal bond. A wider search can still find lower ones. A sputtered or ALD film isn't made so, and its structure may differ.", "known_errors": "A random sample of defects was repeated, across some tens of amorphous oxides of In or Sn with various other cations. At the same structures, 55 r²SCAN barriers differed in VASP by 0.04 eV (root mean square; 5% of their mean). Against the RPA at the same structures, 227 barriers differed by 14% of their mean in r²SCAN, 8% in HSE06, 7% in DD-PBE0 and 18% in HISS (root mean squares). On average r²SCAN's were 7% lower, and HISS's 7% higher. The following tests are of the same methods in amorphous In–Ga–Zn oxides, and not in this film. At 34 sites r²SCAN's search was repeated with twice the effort and another seed. Of their 50 lowest barriers, 37 stayed within 0.05 eV. The rest moved by a median of 24%, and three several-fold, mostly as the defect began in another form. At the full cutoff and with opposite finite differences, 12 hops' r²SCAN prefactors moved by 0.08 of a decade (root mean square; 20%), but the harmonic approximation itself wasn't tested. Converged again in cells eight times as large, in r²SCAN at the lower cutoff, 61 barriers moved by 0.10 eV (root mean square; 12% of their mean), and most where the defect rearranges the film widely. Nine more had saddles whose filled level lay over r²SCAN's conduction edge or within 0.3 eV of it, and at least four of those ionised. Even with their electrons kept at the defect, the nine fell by 25% on average (17% in HSE06 at those structures), and two by over 75%. ", "lab_check": "Nothing that this method gives for defects in this film has been checked against measurements. Against six measured amorphous oxides with Sn or Mg, HSE06's gaps were on average 31% too narrow, and HISS's and DD-PBE0's 12 and 15% off (root mean squares). What follows is of the same method in oxides of In, Ga and Zn alone. We found no measured barrier or rate that is known to be this defect's, so these values are unchecked. Models of films' anneals and transistors' drift that were built on like calculations have missed their tests against measurements.", "cell": {"atoms": "In50 Sn10 O95", "side_Å": 12.59, "film's_density_g/cm³": 6.92}, "site": "cell 2, site 76 (In2Sn2), an O that was chosen at random, apart from its cell's others", "charges": [{"charge": "+2", "start": {"vacant_O_site_in_the_perfect_film,_which_isn't_the_chosen_one": {"its_metals_(and_how_many_O_each_has)": "In at 2.11 Å (6 O), In at 2.15 Å (6 O), In at 2.20 Å (6 O), Sn at 2.21 Å (6 O)", "Bader_charge_e": -1.29, "electron's_potential_energy_over_the_mean_at_O_eV": 0.22}}, "search": "46 relaxations at neighbouring places, 69 NEBs and 63 saddles", "hops": [{"hop": "the vacancy moves", "found_by": "the search from cell 2, site 97 (In3Sn), which reached this same start", "saddles_on_the_way": 4, "film's_change": {"furthest_move": "O by 2.76 Å", "move_over_0.5_Å": "11 O, 3 In and 1 Sn", "bonds_broken": "7 In–O and 2 Sn–O", "bonds_made": "7 In–O and 3 Sn–O"}, "saddle": {"its_unstable_mode_moves_most": "O", "moving_O's_metals": "In at 2.06 Å (6 O), In at 2.16 Å (6 O), In at 2.33 Å (6 O), In at 2.64 Å (6 O)", "atoms_within_3.5_Å_of_the_moving_O_xyz": "O 0.00 0.00 0.00; In -1.35 -0.67 1.41; In 0.80 0.19 -2.00; In 1.89 0.91 1.03; In -1.93 1.58 -0.86; O 0.33 2.45 0.92; O -0.23 -2.84 -0.05; O -2.32 1.27 1.13; O -0.22 2.17 -1.90; O 1.97 -1.47 -1.58; O 2.30 1.51 -1.08; O 2.61 -1.02 1.41; In 1.17 -2.55 1.49; O -0.53 -1.40 -2.81; O -2.69 -1.84 -0.12; O -0.53 0.20 3.44", "imaginary_wavenumber_cm⁻¹": 86}, "end": {"metals_about_the_emptied_site": "In3"}, "end_over_the_start_eV": {"r²SCAN": -0.29, "HSE06": -0.18, "DD-PBE0": -0.19, "HISS": -0.01, "HSE06, relaxed": -0.21}, "barrier_eV": {"r²SCAN": 0.39, "HSE06": 0.57, "DD-PBE0": 0.55, "HISS": 0.79}, "barrier's_range_across_methods": {"eV": 0.4, "percent_of_their_mean": 70}, "repeats": [{"method": "r²SCAN in VASP 6.6.1, with its usual PAW potentials (In_d, Sn_d, O and H), at 600 eV and at the same k-point and structures. Where a filled level lies within 0.5 eV of the conduction edge, the lower of a singlet and a triplet is taken. A charged cell's PBEsol start warns of BRMIX, as it begins from neutral atoms.", "barrier_eV": 0.33}], "zero-point_change_eV": -0.06, "rates": {"100 °C": {"prefactor_THz": 13.0, "log10_of_the_rate_per_second": {"r²SCAN": 7.8, "HSE06": 5.4, "DD-PBE0": 5.7, "HISS": 2.4}, "range_in_decades": 5.4}, "250 °C": {"prefactor_THz": 10.0, "log10_of_the_rate_per_second": {"r²SCAN": 9.2, "HSE06": 7.5, "DD-PBE0": 7.7, "HISS": 5.3}, "range_in_decades": 3.9}, "400 °C": {"prefactor_THz": 8.9, "log10_of_the_rate_per_second": {"r²SCAN": 10.0, "HSE06": 8.7, "DD-PBE0": 8.8, "HISS": 7.0}, "range_in_decades": 3.0}}, "notes": ["At the saddle, relaxing in HSE06 led to another structure, with a move of 0.6 Å, so that has no value."]}, {"hop": "the vacancy moves", "saddles_on_the_way": 3, "film's_change": {"furthest_move": "O by 2.78 Å", "move_over_0.5_Å": "7 O and 3 In", "bonds_broken": "7 In–O and 1 Sn–O", "bonds_made": "5 In–O and 2 Sn–O"}, "saddle": {"its_unstable_mode_moves_most": "O", "moving_O's_metals": "In at 2.07 Å (6 O), In at 2.13 Å (6 O), In at 2.43 Å (6 O), In at 2.50 Å (6 O)", "atoms_within_3.5_Å_of_the_moving_O_xyz": "O 0.00 0.00 0.00; In -1.27 -0.64 1.51; In 0.87 0.10 -1.95; In 2.00 0.87 1.07; In -1.85 1.47 -0.82; O 0.43 2.39 1.02; O -0.15 2.10 -1.85; O 0.05 -2.82 -0.15; O -2.25 1.26 1.20; O 2.37 1.42 -1.04; O 2.06 -1.54 -1.60; O -2.55 -1.77 0.01; O 2.70 -1.07 1.41; O -0.48 -1.56 -2.79; In 1.28 -2.57 1.50; O -0.33 -0.05 3.45; O -2.44 0.19 -2.48", "imaginary_wavenumber_cm⁻¹": 106}, "end": {"metals_about_the_emptied_site": "In3"}, "end_over_the_start_eV": {"r²SCAN": -0.1, "HSE06": -0.05, "DD-PBE0": -0.05, "HISS": 0.05, "HSE06, relaxed": -0.03}, "barrier_eV": {"r²SCAN": 0.42, "HSE06": 0.5, "DD-PBE0": 0.49, "HISS": 0.6, "HSE06, relaxed": 0.48}, "barrier's_range_across_methods": {"eV": 0.17, "percent_of_their_mean": 34}, "zero-point_change_eV": -0.03, "rates": {"100 °C": {"prefactor_THz": 9.0, "log10_of_the_rate_per_second": {"r²SCAN": 7.2, "HSE06": 6.2, "DD-PBE0": 6.3, "HISS": 4.9, "HSE06, relaxed": 6.5}, "range_in_decades": 2.3}, "250 °C": {"prefactor_THz": 8.1, "log10_of_the_rate_per_second": {"r²SCAN": 8.8, "HSE06": 8.1, "DD-PBE0": 8.2, "HISS": 7.2, "HSE06, relaxed": 8.3}, "range_in_decades": 1.6}, "400 °C": {"prefactor_THz": 7.7, "log10_of_the_rate_per_second": {"r²SCAN": 9.7, "HSE06": 9.1, "DD-PBE0": 9.2, "HISS": 8.4, "HSE06, relaxed": 9.3}, "range_in_decades": 1.3}}}, {"hop": "the vacancy moves", "saddles_on_the_way": 2, "film's_change": {"furthest_move": "O by 2.92 Å", "move_over_0.5_Å": "6 O, 1 Sn and 2 In", "bonds_broken": "7 In–O and 1 Sn–O", "bonds_made": "7 In–O and 2 Sn–O"}, "saddle": {"its_unstable_mode_moves_most": "O", "moving_O's_metals": "Sn at 1.99 Å (5 O), In at 2.11 Å (5 O), Sn at 2.31 Å (6 O)", "atoms_within_3.5_Å_of_the_moving_O_xyz": "O 0.00 0.00 0.00; Sn -1.35 -0.90 1.15; In 1.20 -0.45 -1.68; Sn -1.61 1.22 -1.12; O -0.31 2.55 -0.27; O -2.37 0.88 0.68; O -0.83 -0.09 -2.50; In 1.84 0.41 2.05; O -0.47 0.07 2.78; O 1.18 -2.38 -1.02; O 2.33 1.27 -1.18; O -0.41 -2.62 1.36; O 2.52 -1.30 1.26; In -0.85 2.15 2.15; O 1.17 2.34 2.16"}, "end": {"metals_about_the_emptied_site": "In2Sn"}, "end_over_the_start_eV": {"r²SCAN": -0.27, "HSE06": -0.26, "DD-PBE0": -0.27, "HISS": -0.22, "HSE06, relaxed": -0.24}, "barrier_eV": {"r²SCAN": 1.21, "HSE06": 1.18, "DD-PBE0": 1.17, "HISS": 1.27}, "barrier's_range_across_methods": {"eV": 0.1, "percent_of_their_mean": 8}, "notes": ["At the saddle, a run in relaxed HSE06 failed.", "It has no rates, as the start or the saddle has another imaginary mode, or the saddle none."]}, {"hop": "the vacancy moves", "saddles_on_the_way": 2, "film's_change": {"furthest_move": "O by 2.35 Å", "move_over_0.5_Å": "11 O and 1 In", "bonds_broken": "12 In–O and 1 Sn–O", "bonds_made": "9 In–O and 1 Sn–O"}, "saddle": {"its_unstable_mode_moves_most": "O", "moving_O's_metals": "In at 2.04 Å (5 O), In at 2.12 Å (6 O), In at 2.61 Å (6 O)", "atoms_within_3.5_Å_of_the_moving_O_xyz": "O 0.00 0.00 0.00; In 0.55 -1.85 0.66; In 0.12 1.80 -1.12; In -0.19 -1.11 -2.35; In 1.24 1.41 2.14; O 0.36 2.71 0.87; O 2.15 1.40 -1.42; O -0.48 -2.69 -1.06; O 2.68 -1.21 0.50; O -2.95 -0.84 0.51; O -0.80 -1.84 2.42; O -0.41 0.93 -3.03; O -1.89 2.46 -0.76; Sn -2.25 -0.48 2.35; O -2.46 -0.87 -2.24", "imaginary_wavenumber_cm⁻¹": 180}, "end": {"metals_about_the_emptied_site": "In3"}, "end_over_the_start_eV": {"r²SCAN": 0.72, "HSE06": 0.67, "DD-PBE0": 0.67, "HISS": 0.64, "HSE06, relaxed": 0.66}, "barrier_eV": {"r²SCAN": 1.75, "HSE06": 1.73, "DD-PBE0": 1.73, "HISS": 1.79, "HSE06, relaxed": 1.76}, "barrier's_range_across_methods": {"eV": 0.06, "percent_of_their_mean": 4}, "zero-point_change_eV": 0.0, "other_saddles_that_slow_it": [{"over_r²SCAN's_highest_eV": {"r²SCAN": -0.1, "HSE06": -0.16, "DD-PBE0": -0.16, "HISS": -0.21}, "imaginary_wavenumber_cm⁻¹": 59, "zero-point_change_eV": 0.02, "prefactor_THz": {"100 °C": 1.8, "250 °C": 2.1, "400 °C": 2.2}}], "rates": {"100 °C": {"prefactor_THz": 5.1, "log10_of_the_rate_per_second": {"r²SCAN": -11.0, "HSE06": -10.7, "DD-PBE0": -10.6, "HISS": -11.5, "HSE06, relaxed": -11.1}, "range_in_decades": 0.9}, "250 °C": {"prefactor_THz": 5.4, "log10_of_the_rate_per_second": {"r²SCAN": -4.3, "HSE06": -4.0, "DD-PBE0": -3.9, "HISS": -4.5, "HSE06, relaxed": -4.3}, "range_in_decades": 0.6}, "400 °C": {"prefactor_THz": 5.6, "log10_of_the_rate_per_second": {"r²SCAN": -0.5, "HSE06": -0.3, "DD-PBE0": -0.2, "HISS": -0.7, "HSE06, relaxed": -0.5}, "range_in_decades": 0.4}}, "notes": ["Its rates count the other saddle given too, while the barrier and the prefactor beside them are those of r²SCAN's highest alone. A height over it is from single points at both saddles, as the search left them, with spin tested only at a narrow gap. Relaxed HSE06 takes HSE06's."]}, {"hop": "the vacancy moves", "saddles_on_the_way": 2, "at_the_highest": "a rearrangement on the way", "film's_change": {"furthest_move": "O by 2.84 Å", "move_over_0.5_Å": "13 O and 5 In", "bonds_broken": "12 In–O and 1 Sn–O", "bonds_made": "13 In–O"}, "saddle": {"its_unstable_mode_moves_most": "O", "moving_O's_metals": "Sn at 1.96 Å (5 O), In at 2.12 Å (5 O)", "atoms_within_3.5_Å_of_the_moving_O_xyz": "O 0.00 0.00 0.00; Sn -1.83 0.69 0.07; In 0.98 -0.72 -1.73; O -1.46 1.04 2.14; O 2.29 1.12 1.30; Sn 0.71 1.06 2.63; In 0.63 -2.57 1.25; O 1.19 -2.61 -0.85; O 1.18 -0.96 2.59; O -2.46 0.25 -1.78; In 1.64 2.62 0.02; O 1.01 0.90 -3.03; O -1.99 2.69 -0.06; O 0.39 2.97 1.76", "imaginary_wavenumber_cm⁻¹": 87}, "end": {"metals_about_the_emptied_site": "In2Sn"}, "end_over_the_start_eV": {"r²SCAN": 1.65, "HSE06": 1.51, "DD-PBE0": 1.51, "HISS": 1.46, "HSE06, relaxed": 1.53}, "barrier_eV": {"r²SCAN": 1.83, "HSE06": 1.7, "DD-PBE0": 1.7, "HISS": 1.69, "HSE06, relaxed": 1.73}, "barrier's_range_across_methods": {"eV": 0.14, "percent_of_their_mean": 8}, "zero-point_change_eV": 0.03, "rates": {"100 °C": {"prefactor_THz": 2.1, "log10_of_the_rate_per_second": {"r²SCAN": -12.4, "HSE06": -10.7, "DD-PBE0": -10.7, "HISS": -10.5, "HSE06, relaxed": -11.0}, "range_in_decades": 1.9}, "250 °C": {"prefactor_THz": 2.7, "log10_of_the_rate_per_second": {"r²SCAN": -5.2, "HSE06": -4.0, "DD-PBE0": -4.0, "HISS": -3.9, "HSE06, relaxed": -4.2}, "range_in_decades": 1.3}, "400 °C": {"prefactor_THz": 2.9, "log10_of_the_rate_per_second": {"r²SCAN": -1.2, "HSE06": -0.3, "DD-PBE0": -0.3, "HISS": -0.2, "HSE06, relaxed": -0.5}, "range_in_decades": 1.0}}}], "notes": ["The search ended while the defect was still finding lower forms, so few of this one's hops were tried."]}, {"charge": "0", "start": {"vacant_O_site_in_the_perfect_film": {"its_metals_(and_how_many_O_each_has)": "In at 2.12 Å (5 O), Sn at 2.12 Å (6 O), In at 2.23 Å (6 O), Sn at 2.32 Å (6 O)", "Bader_charge_e": -1.29, "electron's_potential_energy_over_the_mean_at_O_eV": -0.83}, "trapped_electrons": {"of_the_highest_filled_level": "In with 3 O has 26% (and gains 0.75 e), In with 5 O has 11% (and gains 0.31 e)", "closest_of_those_metals": "In–In at 2.84 Å, against 3.55 in the perfect film"}}, "search": "13 relaxations at neighbouring places, 13 NEBs and 10 saddles", "ionising": "It can give electrons to the conduction band. In r²SCAN the lowest such way found has its top 1.59 eV over the start. That is only an upper bound, and has no rate, since the band lies well over its true edge at this k-point. That way is lower than any hop that was found at this charge, so in r²SCAN it would probably ionise first.", "hops": [{"hop": "the vacancy moves", "saddles_on_the_way": 2, "film's_change": {"furthest_move": "O by 3.47 Å", "move_over_0.5_Å": "11 O, 3 In and 2 Sn", "bonds_broken": "14 In–O and 3 Sn–O", "bonds_made": "13 In–O and 4 Sn–O"}, "saddle": {"its_unstable_mode_moves_most": "O", "moving_O's_metals": "In at 2.02 Å (5 O), Sn at 2.26 Å (6 O), In at 2.26 Å (5 O), In at 2.49 Å (6 O)", "atoms_within_3.5_Å_of_the_moving_O_xyz": "O 0.00 0.00 0.00; In -0.27 1.50 -1.33; Sn 2.12 -0.68 -0.41; In -1.63 -1.57 -0.12; O 1.60 -1.05 1.57; In 0.02 0.48 2.44; O -1.49 -0.93 1.94; O 1.87 1.17 -1.43; O 1.56 1.95 2.15; O -0.72 0.58 -3.19; O -3.36 0.00 0.17; Sn -0.47 -1.56 -3.00; O -2.30 2.12 -1.36", "imaginary_wavenumber_cm⁻¹": 127}, "end": {"trapped_electrons": {"of_the_highest_filled_level": "In with 5 O has 23% (and gains 0.72 e), In with 5 O has 6% (and gains 0.18 e), In with 5 O has 5% (and gains 0.15 e)", "closest_of_those_metals": "In–In at 3.51 Å, against 3.71 in the perfect film"}, "metals_about_the_emptied_site": "In4"}, "end_over_the_start_eV": {"r²SCAN": 0.86, "HSE06": 0.66, "DD-PBE0": 0.69, "HISS": 0.6, "HSE06, relaxed": 0.61}, "barrier_eV": {"r²SCAN": 2.81, "HSE06": 2.62, "DD-PBE0": 2.67, "HISS": 2.68, "HSE06, relaxed": 2.6}, "barrier's_range_across_methods": {"eV": 0.21, "percent_of_their_mean": 8}, "zero-point_change_eV": 0.05, "rates": {"100 °C": {"prefactor_THz": 1.8, "log10_of_the_rate_per_second": {"DD-PBE0": -23.8, "HISS": -23.9, "HSE06, relaxed": -22.9}, "range_in_decades": 1.0}, "250 °C": {"prefactor_THz": 2.6, "log10_of_the_rate_per_second": {"DD-PBE0": -13.3, "HISS": -13.4, "HSE06, relaxed": -12.6}, "range_in_decades": 0.7}, "400 °C": {"prefactor_THz": 3.0, "log10_of_the_rate_per_second": {"DD-PBE0": -7.5, "HISS": -7.6, "HSE06, relaxed": -7.0}, "range_in_decades": 0.6}}, "notes": ["At the saddle, in r²SCAN and HSE06, the highest filled level lies over the conduction edge or within 0.3 eV of it, so in a larger cell the band may take its electrons.", "At the end, in r²SCAN, the highest filled level lies over the conduction edge or within 0.3 eV of it, so in a larger cell the band may take its electrons."]}], "notes": ["The search went on past any minimum in which its electrons stayed on the same two metals, or in the same lone pair of a Sn, Sb or Ge, and counted that as its own site.", "At the start, in r²SCAN, the highest filled level lies over the conduction edge or within 0.3 eV of it, so in a larger cell the band may take its electrons."]}], "note_on_the_runs": "A run of rough relaxations has up to four, with the time of all and the steps of the longest.", "run_times": ["rough r²SCAN relaxations of a search, in our DFT code, 27 runs (154 atoms): 185 to 1,545 s each on 4 vCPUs (AMD EPYC, AMD EPYC 9755, Intel Xeon).", "rough r²SCAN bands, with their saddles and descents, in our DFT code, 123 runs (154 atoms): 149 to 4,324 s each on 4 vCPUs (AMD EPYC, AMD EPYC 9755, Intel Xeon).", "r²SCAN saddle search and single point, in our DFT code, 9 runs (154 atoms): 217 to 651 s each on 8 vCPUs (AMD EPYC, AMD EPYC 9755, Intel Xeon).", "single points in HSE06, DD-PBE0, HISS, with the search for lower states, in our DFT code, 16 runs (154 atoms): 36 to 89 s each on one H100.", "HSE06 saddle search and single point, in our DFT code, 7 runs (154 atoms): 26 to 66 s each on one H100.", "r²SCAN relaxation and single point, in our DFT code, 8 runs (154 atoms): 171 to 452 s each on 8 vCPUs (AMD EPYC, AMD EPYC 9755, Intel Xeon).", "HSE06 relaxation and single point, in our DFT code, 8 runs (154 atoms): 20 to 42 s each on one H100.", "the whole cell's rough r²SCAN force constants, by finite differences, in our DFT code, 12 runs (154 atoms): 137 to 198 s each on one H100.", "single points in r²SCAN, HSE06, DD-PBE0, HISS, with the search for lower states, in our DFT code, 3 runs (154 atoms): 38 to 47 s each on one H100."]}